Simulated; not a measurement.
{"formula": "AgTi2(AsO4)3", "space_group": "R-3c", "property": "Bader charges", "method": {"name": "r²SCAN, with Bader's analysis of the density", "program": "our DFT code", "known_error": "In our tests on over 100 crystals, our DFT code's and VASP's mean charges of an element differed by 0.01 e in the median, and by about 0.3 e at most, in perchlorates, where our DFT code's match a calculation with all the electrons."}, "notes": ["A Bader charge is not an oxidation state: in a salt it's usually smaller, and in an alloy it also counts how the atoms share the space.", "Our own script averages the atoms' charges, and gives any maximum of the density on a bond between two like atoms of a non-metal or metalloid to those atoms.", "The remaining notes are on the crystal's structure and ground state.", "r²SCAN puts Cu's and Ag's filled d levels too high, so such a compound's gap is typically 0.8 to 1.5 eV too narrow, and can close."], "values": {"mean_charges_e": {"Ag": 0.78, "Ti": 2.45, "As": 2.93, "O": -1.21}, "mean_basin_volumes_Å3": {"Ag": 21.9, "Ti": 6.8, "As": 7.8, "O": 16.0}}, "structure": {"cell": {"a": 8.881, "c": 22.561}, "sites": [["Ag", "6b", 0, 0, 0], ["Ti", "12c", 0, 0, 0.1439], ["As", "18e", 0.2855, 0, 0.25], ["O", "36f", 0.0281, 0.1933, 0.1892], ["O", "36f", 0.0295, 0.1844, 0.9123]], "relaxed_in": "r²SCAN", "starting_structure": "a guess, made by putting other elements into another crystal's structure, and relaxing or resizing it with learned potentials"}, "ground_state": {"method": "r²SCAN", "program": "our DFT code", "energy_above_hull_meV_per_atom": 0, "magnetic_order": "none"}, "notes_on_the_results": {"notes": ["The basins leave out 2% of the cell, where the density is under 0.001 electrons per bohr³."]}, "run_times": {"this_property": ["Our DFT code, r²SCAN single point with Bader charges (36 atoms, 108 k-points): 20 s on 16 vCPUs (AMD EPYC)."]}}